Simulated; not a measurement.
{"formula": "Ba2Ca2P2Se", "space_group": "I4/mmm", "property": "orbital make-up of the electronic states", "method": {"name": "r²SCAN+rVV10, with Löwdin's projections of the states", "program": "our DFT code", "known_error": "In our tests on 61 crystals, our DFT code and VASP agreed within 0.05 eV on a centre and 1 point on a share nine times in ten, but another choice of orbitals often changes a share by 10 to 60% of itself, and typically moves a centre by 0.1 eV, or by 0.3 for an early metal's d and 0.7 for a metal's p."}, "notes": ["Our DFT code projects the states on free atoms' orbitals, made orthogonal by Löwdin's method, and our own script averages over energy, so counts and shares are approximate.", "A shell's centre is the mean energy of the middle 80% of its filled states, over all its element's atoms, and its marks are the means around their 10% and 90% points. Its count includes its share of the bonds, so a formally empty shell has one too.", "Energies are from the valence-band top, and states are counted down to −17 eV. A shell may have gaps between its marks, so its centre is a mean and needn't be a level. Weight in a distant band can pull a mark far out, and the centre too.", "The shares of the highest filled and the lowest empty state are means over any states that are degenerate with them. Those within 0.3 eV can differ, since a flatter band nearby can outweigh that state.", "The rest of the states lies in shells that aren't named, such as most elements' outer s, or in no orbital, as between the atoms. Most metals' empty p shells aren't projected on, so their neighbours' counts and shares take in part of that weight.", "The empty d shells of Ba and Ca are projected on for the shares, and not for the counts.", "The d shells of Ba and Ca are wide enough to take in part of the neighbours' states, so their weight in the filled states can be too high.", "These states are calculated without spin–orbit coupling, which would split Ba 5p and Se 4p."], "caution": "The crystal's structure or ground state is in some doubt; see the notes after the results.", "structure": {"cell": {"a": 5.207, "c": 16.902}, "sites": [["Ba", "4e", 0, 0, 0.1854], ["Ca", "4c", 0, 0.5, 0], ["P", "4e", 0, 0, 0.3754], ["Se", "2a", 0, 0, 0]], "relaxed_in": "r²SCAN+rVV10", "starting_structure": "a guess, made by putting other elements into a structure that a learned potential had relaxed, and scaling its cell"}, "values": {"filled_shells": {"Ba 5p": {"electrons_per_atom": 6.0, "centre_eV": -13.76, "lower_mark_eV": -14.1, "upper_mark_eV": -13.3}, "P 3p": {"electrons_per_atom": 4.9, "centre_eV": -1.0, "lower_mark_eV": -1.6, "upper_mark_eV": -0.4}, "Se 4p": {"electrons_per_atom": 5.4, "centre_eV": -3.63, "lower_mark_eV": -4.3, "upper_mark_eV": -2.6}}, "shares_within_0.3_eV_of_the_valence_band_top_percent": {"P 3p": 77, "Ba 5d": 10, "Se 4p": 4, "Ca 3d": 2, "the rest": 7}, "shares_within_0.3_eV_of_the_conduction_band_bottom_percent": {"Ba 5d": 86, "Ca 3d": 5, "P 3p": 5, "the rest": 4}, "shares_of_the_highest_filled_state_percent": {"P 3p": 76, "Ba 5d": 10, "Se 4p": 9, "the rest": 5}, "shares_of_the_lowest_empty_state_percent": {"Ba 5d": 87, "Ca 3d": 8, "the rest": 5}}, "ground_state": {"method": "r²SCAN+rVV10", "program": "our DFT code", "energy_above_hull_meV_per_atom": 349, "magnetic_order": "none"}, "notes_on_the_results": {"notes": ["The highest energy at which Ba 5p holds most of the states is −12.90 eV, with no empty range between that and the next filled states.", "The remaining notes are on the crystal's structure and ground state.", "At its size, the gap in r²SCAN+rVV10 is typically 20 to 40% too narrow, by our tests, and can be under half the real one."]}, "run_times": {"this_property": ["Our DFT code, r²SCAN+rVV10 single point with density of states, 2 runs (7 atoms, 6×6×6 k-mesh, 11×11×11 k-mesh for the density of states): 13 to 14 s each on 16 vCPUs (AMD EPYC).", "Of these, the runs added for the analysis of the shells (methods run: r²SCAN+rVV10) used 3.5 vCPU-minutes.", "Of these, the runs added for the analysis of the band edges (methods run: r²SCAN+rVV10) used 3.7 vCPU-minutes.", "A calculation may also rest on runs that weren't added for it."]}}